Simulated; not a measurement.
{"reaction": "Ru(C2H5)Cp(CO) + CH3CH2I → Ru(C2H5)2CpI(CO)", "what": "Oxidative addition in the gas: the metal inserts into the C–I bond of CH3CH2I.", "abbreviations": {"Cp": "cyclopentadienyl, C5H5"}, "about": "One reaction of two uncharged molecules in the gas. The first is a precursor for atomic layer or chemical vapour deposition, a fragment of one or the product of its earlier exchanges, and the other a co-reactant, etchant, by-product or radical that it may meet. Such reactions run where doses overlap, and are only analogues of those on a surface. The reaction was listed by rule, so the same pair may react faster in another way, and its molecules may never have been made. Each is taken as a monomer, though some, such as BH3 and many of Al's, dimerise. Formulas show which atoms are joined, and no multiple bonds.", "method": {"program": "PySCF 2.15.1, in Gaussian basis sets with density fitting. Elements beyond Kr have scalar-relativistic core potentials, and lighter ones no relativity.", "search": "The learned potential OrbMol-v2 searched each molecule's shapes, conformers and spins. It sought the path from random guesses with the bonds half made, and by drawing the free molecules together, and followed each saddle down on both sides. Isomers of one complex are taken to interconvert freely.", "structures": "The lowest few forms of each molecule and the lowest path's saddles were relaxed in ωB97X-D3(BJ), in def2-TZVP with def2-SVP on C and H. So were that path's intermediates, and the reactants' complex and the deepest one where the potential binds them by over 34 kJ/mol, in one whole spin. That functional also gave the harmonic vibrations (by finite differences), the dipoles, the Mayer bond orders and the Hirshfeld charges, whose free atoms are spherical, spin-restricted Hartree–Fock ones.", "energies": "Single points on those structures in def2-TZVPD, with no counterpoise correction. ωB97M-V is the main method, and each molecule has the spin that is lowest in it. Open shells are unrestricted, and so is a singlet saddle, pair's complex or molecule with a partly filled d shell, where ωB97X-D3(BJ) finds that lower. Those states were tested for stability only in that functional, from which the others start. The d⁰ molecules of Cr, Ru and Os were tested too, unless a doubt says otherwise, but are taken as open shells only where all four functionals prefer that by 8 kJ/mol or more, since exact exchange favours it. Other singlet molecules are restricted and untested. r²SCAN has no exact exchange, and usually puts barriers too low. Spin–orbit coupling is left out, but for the levels of free O, OH and halogen atoms, which are from separate first-order PBE0 runs in our DFT code.", "thermal_terms": "Ideal gases at 1 bar, of rigid rotors with unscaled harmonic vibrations, each in one conformer. The entropy of modes under about 100 cm⁻¹ is damped by Grimme's formula. All the methods share these terms.", "rates": "Transition-state theory from the free reactants over each saddle, with Eckart's tunnelling. That is in series with their meeting, as hard spheres 5 Å across, and with the products' parting, by detailed balance with such a meeting (or for a single product, with its falling apart at kT/h). They're forward rates, in the limit of high pressure, with any complex in a steady state. An error of 10 kJ/mol changes one eightfold at 300 °C. The shared entropies' error can be tenfold too, and isn't in the spread."}, "known_errors": ["Against measurements on small molecules, ωB97M-V missed three of our five marks. Its reaction enthalpies are off by 7 kJ/mol on average (8%) in 27 cases with no transition metal, which passed, and by 20 (24%) in 14 with one, which missed. Its 16 rates of abstraction are off threefold on average, which passed. Its 12 other rates are off twentyfold, and their changes between like cases by 106%, which missed. The worst are its only two of transition metals: Ti(NMe2)4 with NH3 is ten million times too slow, for no known reason, and Fe(CO)4 with H2, which changes spin, 20,000 times too fast. Its 20 activation energies are off by 7 kJ/mol (42%), which missed. In that order CCSD(T), which lacks that Ti case, is off by 6%, 16%, elevenfold, eightfold and 21%. Four more cases have no calculated rate. Nearly all the rates are of silanes and germanes, and none is of Mo, W, Ru, Rh or Ir, nor of an exchange between centres, a silylation, an addition to an oxo or a transfer of O.", "In 47 random cases with a rate, most of them small, a separate search from other random starts gave one over ten times higher in 1 (2%), by 300,000 times, and over ten times lower in 2.", "DFT refines only the potential's lowest saddle for a stage, unless that fails. "], "molecules": {"Ru(C2H5)Cp(CO)": {"spin": "singlet", "charges_e": ["Ru +0.29"], "dipole_D": 2.5, "symmetry_number": 1}, "CH3CH2I": {"spin": "singlet", "reacting_bonds": ["C–I 2.13 Å, order 1.03"], "charges_e": ["C -0.08"], "dipole_D": 1.91, "symmetry_number": 1}, "Ru(C2H5)2CpI(CO)": {"spin": "singlet", "reacting_bonds": ["Ru–C 2.20 Å, order 0.83", "Ru–I 2.67 Å, order 0.89"], "charges_e": ["Ru +0.38"], "dipole_D": 5.62, "symmetry_number": 1}}, "the_parted_bond_in_the_product": "C–I 3.10 Å, order 0.03", "reaction_enthalpy_at_298_K_kJ_mol": {"ωB97M-V": -38.1, "PW6B95-D3(BJ)": -39.3, "PBE0-D3(BJ)": -38.8, "r²SCAN-D4": -47.9, "range": "9.8 kJ/mol, 24% of their mean size", "signs": "agree"}, "of_which_zero_point_kJ_mol": 12.6, "reaction_entropy_at_298_K_J_mol_K": -197.6, "ωB97M-V_reaction_free_energy_at_1_bar_kJ_mol": {"100 °C": 35.8, "200 °C": 55.7, "300 °C": 75.3, "400 °C": 94.7}, "paths": [{"whole_spin": "singlet", "tries": 208, "path": "The lowest found. A lower one may exist.", "stages": [{"saddle_between": "the reactants' complex and the product, by descents on the potential, whose saddle is like this one", "imaginary_mode_cm-1": "426i", "enthalpy_over_the_free_reactants_at_298_K_kJ_mol": {"ωB97M-V": 106.5, "PW6B95-D3(BJ)": 91.9, "PBE0-D3(BJ)": 93.4, "r²SCAN-D4": 80.2, "range": "26.3 kJ/mol, 28% of their mean size", "signs": "agree"}, "of_which_zero_point_kJ_mol": 4.6, "entropy_at_298_K_J_mol_K": -184.1, "parting": ["C–I 2.48 Å, order 0.61"], "forming": ["Ru–C 2.71 Å, order 0.30", "Ru–I 2.69 Å, order 0.67"], "charge_on_the_first_reactants_atoms_e": -0.05, "structure_Å": "Ru 0.00 0.00 0.00; C 0.68 0.29 -2.00; H 0.66 1.36 -2.26; H -0.08 -0.20 -2.64; C 2.07 -0.28 -2.31; H 2.35 -0.10 -3.37; H 2.85 0.18 -1.69; H 2.12 -1.37 -2.15; C -1.05 -1.42 1.43; H -1.81 -1.13 2.16; C -1.30 -1.87 0.08; H -2.28 -1.94 -0.39; C -0.06 -2.19 -0.51; H 0.08 -2.54 -1.53; C 0.98 -1.88 0.42; H 2.05 -2.05 0.28; C 0.35 -1.45 1.65; H 0.87 -1.19 2.57; C 1.29 1.27 0.35; O 2.12 2.04 0.56; C -2.73 1.76 2.10; H -3.18 0.76 2.04; H -3.42 2.47 1.61; H -2.65 2.03 3.17; C -1.35 1.80 1.51; H -0.65 1.21 2.10; H -0.94 2.80 1.33; I -1.98 1.59 -0.88"}]}], "rates": {"°C": [100, 200, 300, 400], "log10_rate_constant_cm3_per_molecule_and_s": {"ωB97M-V": [-31.0, -27.7, -25.5, -24.0], "PW6B95-D3(BJ)": [-28.9, -26.1, -24.2, -22.9], "PBE0-D3(BJ)": [-29.1, -26.3, -24.3, -23.0], "r²SCAN-D4": [-27.3, -24.8, -23.1, -21.9], "range": [3.7, 2.9, 2.4, 2.1]}, "ωB97M-V_log10_chance_per_collision": [-21.3, -18.1, -16.0, -14.5], "ωB97M-V_limited_at_300_°C_by": "a saddle", "ωB97M-V_tunnelling_factor_at_the_highest_saddle": [1.1, 1.1, 1.1, 1.0]}, "doubts": ["A single product has to lose its energy in collisions, so at a reactor's low pressure the rate can be far lower, or the product may fall apart in another way.", "Only side-on paths were sought, and none by attack on the carbon's back or by radicals."], "run_times": ["search over shapes, conformers and spins, with the learned potential OrbMol-v2, 2 runs (8 to 20 atoms): 19 to 138 s each on 4 vCPUs (AMD EPYC).", "ωB97X-D3(BJ) relaxations and vibrations, and single points in four functionals, in PySCF (20 atoms): 1,433 s on 8 vCPUs (AMD EPYC).", "ωB97X-D3(BJ) relaxations and vibrations, and single points in four functionals, in PySCF (8 atoms): 100 s on 4 vCPUs (AMD EPYC).", "search over shapes, conformers and spins, with the learned potential OrbMol-v2 (28 atoms): 158 s on 16 vCPUs (Intel Xeon).", "ωB97X-D3(BJ) relaxations and vibrations, and single points in four functionals, in PySCF (28 atoms): 5,659 s on 16 vCPUs (AMD EPYC).", "search for a reaction's path, with the learned potential OrbMol-v2, 2 runs (28 atoms): 1,378 to 1,637 s each on 16 vCPUs (AMD EPYC).", "ωB97X-D3(BJ) saddle search and vibrations, and single points in four functionals, in PySCF (28 atoms): 2,821 s on 16 vCPUs (AMD EPYC)."]}